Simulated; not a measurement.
{"what": "One Ar atom of 50 eV hits a rearranged form of amorphous Si₃N₄ with F and NH, at 75° from the normal, as an ion from a plasma would", "aimed_at": "point 2 of an evenly scattered sequence, travelling at 36° from the x axis", "series": "Other records change one of the energy, the projectile, the angle, the aim and the surface.", "method": "Born–Oppenheimer dynamics on r²SCAN forces from plane-wave PAW DFT in VASP, at a cutoff of 400 eV, with the PAW files Si_GW, N_GW_new, H_GW, F_GW_new and Ar_GW, the Γ point, Gaussian smearing of 0.08 eV and no dipole correction. Our script moved the atoms by velocity Verlet, with a varying time step. The slab was relaxed in r²SCAN, to forces of 0.02 eV/Å, and starts at rest, with no thermal or zero-point motion. The Ar arrives as a neutral atom with 50 eV far from the surface, and stands for an ion that has been neutralised on its way in. The atoms at the slab's back are on weak springs, with friction and a mass of at least 16 daltons, so that they take up the shock as a deep solid would. Atoms over 6.1 Å to the side of the first contact have a weaker friction, which takes up what would have spread sideways, unless the projectile has touched them or they're off their sites. Spin-polarised states are tried as atoms come loose. They're also tried every 70 steps while a bond is broken. If a trial's state is lower, and the atom or group that gains the moment is loose, that gets the difference back as motion, having been pulled back by too high a state. Otherwise the difference is lost. Whatever comes clear of the slab is taken out of the cell, and its energy is corrected for the rest of its way by calculating it and the slab apart. The run ends 60 fs after the last atom had 1 eV or was on its way out, or at a limit of time or steps. It goes on for up to 510 fs after the hardest collision while a halogen, or a projectile heavier than He, is driven in and most of the energy is potential, since it may then rebound. If a bond has changed, an atom other than H is over 2 Å from its place, or the slab has gained or lost an atom, it's then relaxed with its back held, which is a sudden quench.", "surface": "The slab was cut from a glass that learned NEP potentials quenched from the melt, and that r²SCAN+rVV10 relaxed to zero stress. Its lower part is held, and the cut bonds there are capped with H. The learned PET-MAD-S 1.6 annealed both the glass and the slab's top, and r²SCAN+rVV10 then chose among several forms. This is one patch of 1.2 nm² of one glass, whose sites differ from each other and from other patches'. Its top has tetrahedra that share an edge, which may be unusually reactive. All that, and any count in its name, describes the surface as it was first made. A further search with nothing added, on learned potentials and then in DFT, found a rearranged form, which is the start here. Its energy against the first, in eV a cell, is -0.44 in r²SCAN+rVV10, -0.82 in RPBE and -0.46 in rev-vdW-DF2. Back bonds broken: 2 Si–N. New ones: 2 Si–N. Pairs of tetrahedra that share an edge, which may be unusually reactive: 6, against 5 at first. A real surface needn't have this form. For this impact it was repeated sideways, to 2 times the area. The cell is Si₆₂N₈₂F₁₀H₃₆, over 233 Å², and 8.8 Å thick. Here only 54 atoms count as its back, and the rest are free.", "known_errors": "This is one trajectory, and no yield or mean. The first collision changes smoothly with the aim and the energy, but what leaves and what damage stays can change wholly with a shift of a few tenths of an Å, as a real surface's vibrations would bring. The surface is undamaged, where one under a plasma is soon disordered. The electrons stay in their ground state, so an ion's neutralisation energy and any heating of the electrons are left out. Along the part of its path that lies no more than 1 Å outside the slab, Lindhard and Scharff's formula puts the projectile's loss to them at 3.2 eV (6% of its energy), which is only a rough guide for so slow an atom, and ignores the slab's gap, which should lessen it. The usual cells' sizes and frictions were tested with the learned potential NEP89 and a ZBL repulsion, on 780 impacts of Ar at 25 to 75 eV on 13 surfaces, against cells of about 800 to 1,500 atoms, which for the amorphous ones were wider but no deeper. The projectile's fate was the same in 97%, and the energy that it kept differed by a mean 0.4% of the impact's. Where either cell lost an atom off its top, both lost as many in about 70%. The counts of broken bonds differed by 28% of their mean. This sort of impact hasn't been checked against measurements.", "doubts": ["Some of these results are doubtful; see the notes after them."], "depths": "Depths count down from the host's top, which is the highest atom of its own elements in the slab at rest, outside any loose molecule, and are negative above that. Bonds are judged by distance.", "first_atoms_near_the_line_of_flight_in_r²SCAN": [{"atom": "H", "depth_Å": -0.65, "off_the_line_by_Å": 0.8, "bonded_to": "1 N", "its_shortest_bond_Å": 1.01, "Bader_charge_e": 0.51}, {"atom": "N", "depth_Å": 0.0, "off_the_line_by_Å": 1.53, "bonded_to": "2 Si and 1 H", "its_shortest_bond_Å": 1.01, "Bader_charge_e": -2.01}, {"atom": "N", "depth_Å": 1.45, "off_the_line_by_Å": 1.98, "bonded_to": "3 Si", "its_shortest_bond_Å": 1.75, "Bader_charge_e": -2.27}, {"atom": "F", "depth_Å": -0.61, "off_the_line_by_Å": 0.74, "bonded_to": "1 Si", "its_shortest_bond_Å": 1.59, "Bader_charge_e": -0.84}], "outcome_in_r²SCAN": "The Ar is reflected, and keeps 27.97 eV (55.9% of its energy). Nothing else leaves within 289 fs. Once relaxed, atoms of the slab that have moved by over 1 Å: 1 Si and 2 F (the deepest began 1.0 Å beneath the host's top). The furthest move is 6.14 Å. Bonds between its remaining atoms that are broken: 1 Si–F. New ones: 1 Si–N and 1 Si–F (1.70 to 1.86 Å).", "the_trajectory_in_r²SCAN": {"fs": 289, "steps": 400, "the_projectile's_greatest_depth_Å": -1.48, "its_closest_approaches_Å": {"F": 1.6, "H": 1.44, "N": 1.89, "Si": 2.78}, "what_came_clear": [{"what": "Ar", "through": "the top", "clear_after_fs": 78, "kinetic_energy_far_away_eV": 27.97, "degrees_from_the_normal": 64, "turned_by_degrees": 45, "cost_of_the_rest_of_its_way_when_taken_out_eV": 0.02}], "greatest_kinetic_energy_of_one_of_the_slab's_atoms_eV": {"Si": {"in_the_trajectory": 1.8, "from_a_head-on_collision_of_two_free_atoms": 48.48}, "N": {"in_the_trajectory": 1.93, "from_a_head-on_collision_of_two_free_atoms": 38.44}, "F": {"in_the_trajectory": 9.94, "from_a_head-on_collision_of_two_free_atoms": 43.68}, "H": {"in_the_trajectory": 2.2, "from_a_head-on_collision_of_two_free_atoms": 4.8}}, "where_the_energy_is_at_the_end_eV": {"the_motion_of_all_that_left": 27.97, "the_motion_of_all_that_stayed": 6.61, "potential_energy": 8.61, "taken_up_by_friction": 7.51, "lost_by_the_total's_error": -0.69}, "some_steps": {"columns": ["fs", "the projectile's depth, Å", "its kinetic energy, eV", "its nearest atom, Å", "the slab's kinetic energy, eV", "the potential energy, eV"], "rows": [[0.8, -2.16, 50.03, "H 2.97", 0.0, -0.03], [5.0, -1.99, 49.94, "H 2.36", 0.0, 0.05], [9.2, -1.83, 49.15, "H 1.79", 0.02, 0.82], [13.5, -1.67, 45.59, "H 1.45", 0.7, 3.69], [18.2, -1.54, 40.38, "H 1.75", 2.96, 6.63], [22.9, -1.49, 39.29, "N 2.00", 2.49, 8.2], [27.3, -1.48, 40.24, "N 2.28", 3.71, 6.01], [31.9, -1.49, 41.02, "N 2.65", 5.37, 3.58], [41.2, -1.53, 41.25, "F 2.91", 4.85, 3.88], [54.8, -1.66, 30.56, "F 1.60", 6.4, 13.04], [67.2, -2.2, 27.92, "F 2.55", 15.5, 6.47], [78.4, -2.78, 27.99, "H 3.64", 14.04, 7.68], [118.4, null, null, null, 11.26, 9.55], [279.3, null, null, null, 6.81, 8.76]]}}, "the_hardest_collision": {"about": "The step with the greatest force on the projectile, before anything had left. Its potential energy counts from the slab at rest and the projectile far away, and is a single point in each method on r²SCAN's structures.", "fs": 54.8, "depth_Å": -1.66, "nearest_atom": "F", "distance_Å": 1.6, "r²SCAN_force_eV_per_Å": 26.1, "the_projectile's_kinetic_energy_eV": 30.56, "potential_energy_eV": {"r²SCAN": 13.02, "r²SCAN+rVV10": 12.88, "PBEsol": 12.34, "RPBE": 13.22}, "the_methods'_spread": "0.88 eV, which is 2% of the impact's energy"}, "afterwards": {"about": "The slab was relaxed in r²SCAN to forces of 0.06 eV/Å, which can leave a few tenths of an eV of strain. The lasting energy is that of this slab, and of each atom or group that was taken out, relaxed and at rest, over the untouched slab's and the free projectile's. The other methods' are single points on r²SCAN's structures. Each atom's places are those of its periodic image that began nearest the first contact, which needn't be the one that was pushed.", "lasting_energy_eV (negative is downhill)": {"r²SCAN": 2.88, "r²SCAN+rVV10": 2.81, "PBEsol": 2.56, "RPBE": 3.02}, "methods_on_its_sign": "they agree", "starting_places_with_no_like_atom_within_1_Å": "1 Si and 2 F", "the_furthest_moves_of_over_1_Å": ["F from 8.57 5.91 0.61 to 9.58 11.80 -0.77", "F from -1.53 2.03 -0.37 to -1.38 3.07 -0.12", "Si from 8.63 5.75 -0.97 to 8.75 5.75 -2.00"]}, "starting_structure": {"about": "36 atoms at and beneath the first contact, relaxed in r²SCAN. All places are in Cartesian Å, with x and y from the aim, and z from the host's top. The line of flight crosses x = y = 0 at z = 2.67.", "cell": [[-10.136, 10.854, 0.0], [-11.321, -10.854, 0.0], [0.0, 0.0, 22.8]], "r²SCAN_gap_on_these_k-points_eV": 4.48, "atoms": ["H 3.62 2.62 0.65", "F 3.20 -3.29 0.63", "N 3.42 3.37 0.00", "F 3.79 -0.20 -0.33", "F -1.53 2.03 -0.37", "H 0.08 6.41 -0.58", "N 5.19 5.66 -0.68", "F 0.49 -2.08 -0.72", "H 0.39 4.25 -0.75", "N 0.72 3.31 -0.98", "H 0.33 0.04 -0.99", "Si 4.50 4.13 -1.05", "N -0.43 5.94 -1.32", "Si 2.35 3.21 -1.37", "Si -0.42 2.19 -1.52", "N 4.65 -2.43 -1.51", "N 0.34 0.70 -1.76", "Si 3.92 -0.87 -1.78", "N 2.82 7.04 -1.82", "N 5.52 2.94 -1.93", "Si 1.26 -2.41 -2.09", "N 3.25 4.44 -2.20", "N 2.83 1.84 -2.31", "N 2.30 -1.04 -2.41", "Si 7.21 2.92 -2.41", "Si 1.75 0.59 -2.75", "N 4.83 0.25 -2.77", "Si 4.44 1.97 -2.96", "N -1.12 2.58 -3.03", "Si 2.84 5.84 -3.12", "Si 6.44 -0.01 -3.28", "N 5.57 5.42 -3.31", "N 1.33 5.29 -3.71", "N 1.53 0.92 -4.40", "N 4.83 2.75 -4.55", "Si 1.95 1.78 -5.86"]}, "notes_on_the_results": {"doubts": ["The run reached its limit of steps at 289 fs, so more might yet have happened."]}, "run_times": ["r²SCAN relaxation in VASP, 2 runs (190 atoms): 3,212 to 3,741 s each on 32 vCPUs (AMD EPYC, Intel Xeon).", "single points of a free atom or molecule in VASP, in several spin states (r²SCAN) (1 atoms): 32 s on 16 vCPUs (AMD EPYC).", "a leg of a r²SCAN trajectory in VASP, 5 runs (191 atoms): 1,535 to 7,355 s each on 32 vCPUs (AMD EPYC, Intel Xeon).", "single points in VASP (r²SCAN, r²SCAN+rVV10, PBEsol, RPBE), 3 runs (190 to 191 atoms): 390 to 622 s each on 32 vCPUs (AMD EPYC, Intel Xeon).", "single points of a free atom or molecule in VASP, in several spin states (r²SCAN, r²SCAN+rVV10, PBEsol, RPBE) (1 atoms): 54 s on 16 vCPUs (AMD EPYC).", "r²SCAN relaxation in VASP, after an impact (190 atoms): 4,710 s on 32 vCPUs (AMD EPYC).", "r²SCAN single point in VASP, with Bader's charges by critic2 (190 atoms): 361 s on 32 vCPUs (AMD EPYC)."]}